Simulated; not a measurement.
{"property": "local vibrational modes of a defect", "host": "monoclinic HfO₂", "formula": "HfO2", "defect": "C on a site of O paired with W on a site of Hf", "symbol": "C_O–W_Hf", "charge": "-1", "space_group_of_the_host": "P2_1/c", "series": ["Local modes of C on a site of O paired with another defect, in monoclinic HfO₂", "Local modes of C_O–W_Hf in monoclinic HfO₂, by charge", "Local modes of C_O–W_Hf(-1) across hosts"], "method": "Every value is calculated by DFT, and not measured, in the plane-wave PAW program VASP 6.6.1, and is in the meta-GGA r²SCAN unless it's under another method's name. The cell has 96 sites, on the lattice of r²SCAN in our DFT code, with one mean-value k-point, a cutoff of 500 eV and the PAW files C_GW_new, Hf_sv_GW, O_GW_new and W_sv_GW. Its charge has a uniform background, and its forces no correction for that. Each run began with a rough one in PBEsol, from neutral atoms, whose mismatch in charge can set off a BRMIX warning there. The form and spin that it starts from were the lowest at this charge in HSE06, in a search of many sites, shapes and spins in our DFT code, on an earlier build, in which this charge is stable for some Fermi levels. That leaves out states whose carrier spreads into the host's bands. Such a search misses a lower form in about 4% of cases. r²SCAN relaxed that start, and moved the light atom (C#1) by ±0.02 Å along three axes. The other force constants began as the perfect supercell's in r²SCAN, with guessed springs for new bonds. Those that a local mode needs were then calculated, by further moves along it, until at least 95% of it lay along calculated moves. That analysis is by our own code. To compare methods, the screened hybrid HSE06 and the GGAs PBEsol and RPBE were each set to relax the defect in that cell, and to move it there along the highest of those modes, up to three (only the highest of a degenerate set), allowing for a small change in their shape. All keep that one lattice. Each method's own would change its values. There is no dispersion term, spin–orbit coupling, temperature or zero-point expansion of the lattice.", "lab_check": "For modes of heavier atoms, r²SCAN passed a check against 45 measured lines in semiconductors, with none in an oxide. It found no mode for one. Its harmonic values of the rest were 2.0% off on average and 9% at worst, and its changes between defects in one host were 8% off, with the right sign in 269 of the 270 that were over 3%. HSE06 was about 2% off, and PBEsol and RPBE 3 to 4% too low. Over both H and heavier atoms, 45 isotope shifts were 4.6% off. Most of the measured lines were read in abstracts, reviews and tables, and no mode in a gap of the host's bands was among them.", "known_error": "In 95 defects in oxides, nitrides and other crystals with wide gaps, a cell of about twice this size changed local modes by 0.5% on average and 2.6% at most, but for one that relaxed otherwise. A 2×2×2 k-mesh changed those of about 120 defects by 0.2% on average and 3% at most. Harder PAW files at 950 eV changed 115 defects' modes by 0.5% on average and 7% at most. Moving every atom changed three defects' by at most 0.2%. A mode near a band's edge can count as local in one cell and not in another, and one can be missed if it's weakly localised, above all in a gap, or if it lies mostly on a displaced neighbour. Under 1,000 cm⁻¹ HSE06's values, which come from its forces, are now and then rough. ", "definitions": "A local mode here lies outside the perfect crystal's phonon bands (over 1% above their top, or in a gap and 2.5% clear of them), and has at least 30% of its kinetic energy on the light atoms and their neighbours. The defect's other atoms may have modes of their own, which are given apart, and only where they were calculated and lie over 2% above the bands. The point group is that of the atoms within about 3 Å of the defect, to 0.05 Å. Modes that it makes degenerate are given as one, at their mean, since the cell's shape and its k-points can split them, and can lower the point group too. Wavenumbers are harmonic unless they're called anharmonic, and are for each element's commonest isotope. Whether a mode shows in infrared absorption or Raman scattering isn't calculated. A light atom's force constants and own wavenumbers are with every other atom held, along its three principal axes, and aren't lines of a spectrum. Its quartiles are those of the wavenumbers among which its kinetic energy along that axis is shared once all atoms move. Inside the host's bands these are rough, since they rest mostly on the perfect crystal's force constants, and are no sharp lines. A small v is a vacancy.", "structure_in_r²SCAN": {"shape": "One C lies on a 4-fold site of O, with 1 W at 1.86 Å, 3 Hf at 2.25 to 2.31 Å and 5 O at 2.68 to 2.82 Å. One W lies on a 7-fold site of Hf, with 1 C at 1.86 Å and 6 O at 2.00 to 2.69 Å. Those two atoms are 1.86 Å apart.", "point_group": "C1", "atoms_Å": {"C#1": "0.000 0.000 0.000", "W#2": "0.522 1.143 1.368", "Hf#3": "-1.647 -1.231 0.920", "Hf#4": "-1.242 0.921 -1.678", "Hf#5": "0.939 -1.694 -1.251", "O#6": "-0.534 -0.234 2.617", "O#7": "-2.439 -0.604 -0.964", "O#8": "0.319 -0.248 -2.701", "O#9": "-0.790 2.591 -0.484"}, "largest_force_left_eV/Å": 0.003}, "electrons_in_r²SCAN": {"net_spin_μB": 1, "moments_in_the_atoms'_spheres_μB": {"W#2": 0.85}, "least_gap_within_one_spin_at_the_k_point_eV": 1.35, "energies_of_other_net_spins_above_it_unrelaxed_eV": {"3 μB": 2.9}}, "top_of_the_host's_phonon_bands_in_r²SCAN": "820 cm⁻¹, from the force constants of a perfect cell of 144 sites. Those lack the long-range field of the longest longitudinal optical waves, which may lie higher, or in a gap. Without that field a gap among the optical bands can also close, and a mode in it then isn't listed.", "local_modes": [{"r²SCAN_wavenumber_cm⁻¹": 981, "degeneracy": 1, "lies": "20% above the host's phonon bands", "motion": "It mainly stretches W#2–C#1.", "shares_of_its_kinetic_energy": {"C#1": 0.89, "W#2": 0.03}, "moves_for_a_longest_of_1": {"C#1": "-0.27 -0.59 -0.76", "O#6": "-0.03 -0.05 0.05", "O#7": "0.09 0.04 0.01", "O#8": "-0.01 -0.01 0.07"}, "changes_of_bonds_with_those_moves": {"C#1–W#2": 1.04, "C#1–Hf#3": -0.21, "C#1–Hf#4": -0.47, "C#1–Hf#5": -0.74, "C#1–O#6": 0.69, "C#1–O#7": -0.74, "C#1–O#8": -0.85, "C#1–O#9": 0.35}, "isotopes_in_r²SCAN": [{"change": "¹³C in place of ¹²C at C#1", "wavenumber_cm⁻¹": 947, "shift_cm⁻¹": -34.1}], "by_method_cm⁻¹": {"r²SCAN": 981, "HSE06": 1000, "PBEsol": 944, "RPBE": 959}, "methods'_range_as_%_of_their_mean": 5.8}], "light_atoms_in_r²SCAN": [{"atom": "C#1", "neighbours_Å": {"W#2": 1.857, "Hf#3": 2.253, "Hf#4": 2.282, "Hf#5": 2.306, "O#6": 2.682, "O#7": 2.691, "O#8": 2.731, "O#9": 2.752}, "principal_axes": [{"axis": "-0.27 -0.59 -0.76", "force_constant_eV/Å²": 39.0, "own_wavenumber_cm⁻¹": 940, "quartiles_cm⁻¹": [980, 980, 980]}, {"axis": "-0.23 -0.73 0.64", "force_constant_eV/Å²": 13.9, "own_wavenumber_cm⁻¹": 561, "quartiles_cm⁻¹": [500, 590, 600]}, {"axis": "-0.94 0.35 0.06", "force_constant_eV/Å²": 12.0, "own_wavenumber_cm⁻¹": 522, "quartiles_cm⁻¹": [440, 510, 570]}]}], "bonds_by_method_Å": {"C#1–W#2": {"r²SCAN": 1.857, "HSE06": 1.847, "PBEsol": 1.873, "RPBE": 1.871}}, "host_crystal": {"primitive_cell_Å": ["5.1136 0.0000 -0.0068", "0.0000 5.1816 0.0000", "-0.8647 0.0000 5.2237"], "supercell_matrices": {"96 sites": [[0, 0, -2], [2, 0, 1], [-1, -2, 0]]}}, "run_times": ["r²SCAN relaxation, force constants and local modes, in VASP, in the small cell (96 atoms): 2,671 s on 32 vCPUs (AMD EPYC).", "HSE06 relaxation and displacements, in VASP, in the small cell (96 atoms): 12,433 s on 32 vCPUs (AMD EPYC).", "PBEsol relaxation and displacements, in VASP, in the small cell (96 atoms): 1,357 s on 32 vCPUs (AMD EPYC).", "RPBE relaxation and displacements, in VASP, in the small cell (96 atoms): 1,525 s on 32 vCPUs (AMD EPYC).", "r²SCAN single point at another spin, in VASP, in the small cell (96 atoms): 256 s on 32 vCPUs (Intel Xeon)."]}